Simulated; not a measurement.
{"material": "amorphous Si₉₅Sc₅ oxynitride with 12% N", "family": "silicate, aluminate and oxynitride glasses", "design": {"Al": 0, "Mg": 0, "Sr": 0, "La": 0, "Y": 0, "Sc": 5, "Ta": 0, "Ti": 0, "nitrogen": 12}, "nominal_atomic_percent": {"Si": 33.18, "Sc": 1.75, "O": 57.27, "N": 7.81}, "method": "One small cell of this glass, which a learned potential quenched from the melt. r²SCAN in the DFT code relaxed the atoms without spin, in a cell whose volume the potential had set, and HSE06 was run on the result. A gap lies between a cell's highest filled and lowest empty levels at Γ, so tail and defect states count. The formation energy is from the elements' crystals and O₂ and N₂ molecules, with no correction. The quench is many orders of magnitude faster than any real melt's, and the glass has no hydrogen or pores, so a deposited film may be denser or lighter. This composition may crystallise, unmix or lose nitrogen when it is really melted.", "check_against_measurements": "None of these values has been checked against measurements.", "atoms_in_the_cell": {"N": 7, "O": 47, "Sc": 1, "Si": 28}, "shows_crystalline_order": false, "formation_energy_ev_per_atom": -2.59, "r2scan_gap_ev": 4.2, "hse06_gap_ev": 5.337, "relaxation": {"converged": true, "steps": 7, "energy_change_ev": -0.127, "largest_force_left_ev_per_angstrom": 0.049}, "structure_from_the_learned_potential": {"cubic_cell_side_angstrom": 10.555, "positions_angstrom": {"N": [[4.219, 5.689, 0.679], [5.256, 10.063, 5.996], [8.064, 2.095, 0.226], [8.241, 0.503, 2.649], [1.294, 3.689, 8.421], [9.101, 4.746, 10.368], [0.745, 1.257, 8.286]], "O": [[8.695, 7.584, 6.409], [6.598, 2.727, 2.299], [0.188, 2.521, 0.019], [5.755, 8.262, 7.961], [9.683, 6.916, 1.284], [0.324, 2.737, 5.963], [4.737, 7.654, 2.603], [10.422, 9.564, 7.03], [1.46, 9.369, 9.22], [2.402, 2.914, 4.077], [3.132, 1.83, 1.761], [8.643, 9.813, 0.14], [3.725, 7.187, 5.03], [8.188, 5.406, 7.801], [5.356, 1.405, 0.402], [10.297, 6.59, 9.31], [1.14, 9.799, 1.263], [6.639, 1.603, 4.661], [2.58, 6.277, 2.718], [4.229, 0.905, 3.82], [1.571, 0.611, 3.492], [7.778, 7.235, 9.504], [5.092, 0.18, 8.356], [2.425, 8.768, 3.373], [2.89, 1.847, 9.859], [5.989, 3.86, 10.382], [8.703, 5.503, 3.045], [2.418, 4.339, 6.168], [8.548, 9.854, 5.07], [6.862, 6.388, 1.572], [6.357, 6.25, 6.073], [5.521, 7.997, 0.072], [2.936, 6.213, 7.757], [9.258, 2.894, 8.345], [8.686, 5.034, 5.489], [3.829, 4.116, 8.792], [5.534, 5.998, 8.891], [4.293, 1.769, 6.263], [8.771, 2.974, 3.809], [8.066, 8.21, 2.974], [2.412, 7.665, 0.415], [1.309, 5.331, 0.649], [3.492, 10.084, 0.299], [2.574, 10.267, 7.09], [7.74, 9.871, 7.473], [10.355, 9.271, 3.396], [0.365, 4.542, 4.211]], "Sc": [[4.565, 6.81, 6.714]], "Si": [[9.27, 3.083, 10.0], [4.053, 0.354, 7.068], [10.387, 5.866, 0.244], [8.325, 6.803, 2.192], [5.351, 6.923, 1.308], [9.292, 4.489, 4.122], [4.82, 4.852, 9.839], [7.916, 6.127, 6.366], [6.133, 9.79, 7.44], [2.579, 4.647, 7.799], [5.216, 0.981, 5.083], [6.211, 7.422, 9.303], [1.413, 2.318, 9.478], [8.91, 9.197, 6.513], [1.407, 3.66, 5.098], [8.776, 9.592, 3.484], [8.769, 5.989, 9.151], [8.413, 0.541, 0.916], [2.842, 1.584, 3.314], [3.377, 7.47, 3.512], [6.457, 2.577, 0.677], [3.77, 1.113, 0.456], [1.104, 10.222, 7.89], [7.579, 1.97, 3.374], [0.14, 2.686, 7.563], [2.619, 6.202, 1.096], [2.121, 9.21, 0.114], [1.237, 9.714, 2.88]]}}, "structure_relaxed_by_dft": {"cubic_cell_side_angstrom": 10.555, "positions_angstrom": {"N": [[4.226, 5.708, 0.665], [5.234, 10.027, 5.984], [8.05, 2.082, 0.227], [8.243, 0.504, 2.637], [1.259, 3.717, 8.443], [9.138, 4.761, 10.327], [0.734, 1.271, 8.289]], "O": [[8.678, 7.592, 6.418], [6.567, 2.703, 2.306], [0.157, 2.512, 0.032], [5.759, 8.247, 7.963], [9.699, 6.92, 1.275], [0.309, 2.752, 5.973], [4.723, 7.649, 2.587], [10.407, 9.572, 7.034], [1.432, 9.383, 9.242], [2.417, 2.917, 4.105], [3.118, 1.84, 1.772], [8.958, 9.892, 0.162], [3.703, 7.135, 5.006], [8.213, 5.417, 7.8], [5.338, 1.403, 0.404], [10.3, 6.645, 9.316], [1.154, 9.824, 1.283], [6.628, 1.568, 4.669], [2.553, 6.275, 2.703], [4.22, 0.892, 3.812], [1.561, 0.616, 3.52], [7.79, 7.257, 9.502], [5.09, 0.151, 8.342], [2.443, 8.771, 3.378], [2.86, 1.855, 9.878], [5.969, 3.853, 10.401], [8.705, 5.48, 3.022], [2.392, 4.35, 6.186], [8.544, 9.835, 5.058], [6.876, 6.402, 1.554], [6.357, 6.245, 6.067], [5.534, 8.0, 0.066], [2.963, 6.212, 7.763], [9.232, 2.89, 8.338], [8.703, 5.047, 5.484], [3.806, 4.1, 8.81], [5.575, 5.964, 8.899], [4.27, 1.73, 6.257], [8.735, 2.973, 3.818], [8.089, 8.206, 2.961], [2.416, 7.681, 0.424], [1.332, 5.342, 0.597], [3.491, 10.093, 0.298], [2.558, 10.271, 7.121], [7.73, 9.881, 7.464], [10.367, 9.268, 3.398], [0.361, 4.517, 4.189]], "Sc": [[4.555, 6.797, 6.679]], "Si": [[9.253, 3.085, 9.992], [4.043, 0.319, 7.066], [10.407, 5.883, 0.227], [8.342, 6.796, 2.179], [5.362, 6.931, 1.302], [9.285, 4.48, 4.119], [4.81, 4.847, 9.83], [7.912, 6.125, 6.368], [6.127, 9.769, 7.422], [2.556, 4.657, 7.816], [5.198, 0.948, 5.083], [6.215, 7.405, 9.297], [1.387, 2.332, 9.495], [8.903, 9.196, 6.514], [1.4, 3.66, 5.11], [8.793, 9.584, 3.476], [8.791, 6.019, 9.133], [8.508, 0.569, 0.925], [2.832, 1.582, 3.33], [3.365, 7.451, 3.499], [6.445, 2.564, 0.684], [3.75, 1.122, 0.468], [1.078, 10.232, 7.914], [7.555, 1.959, 3.382], [0.113, 2.696, 7.566], [2.625, 6.213, 1.084], [2.113, 9.228, 0.132], [1.252, 9.72, 2.89]]}}, "run_times": ["a learned potential's quench at 7 K/ps in LAMMPS, 4 melts to a run, 4 runs (398 atoms): 4,604 to 5,742 s each on 4 vCPUs (AMD EPYC).", "a learned potential's quench of 6 small cells in LAMMPS (80 atoms): 243 s on 4 vCPUs (AMD EPYC).", "r²SCAN relaxation, 6 runs (80 to 83 atoms): 16 to 62 s each on 16 vCPUs (AMD EPYC, Intel Xeon).", "r²SCAN single point, 6 runs (80 to 83 atoms): 6 to 21 s each on 16 vCPUs (AMD EPYC, Intel Xeon).", "HSE06 single point, 6 runs (80 to 83 atoms): 17 to 35 s each on 16 vCPUs (AMD EPYC, Intel Xeon)."]}